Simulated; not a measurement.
{"formula": "YScCu", "space_group": "Pnma", "property": "orbital make-up of the electronic states", "method": {"name": "r²SCAN, with Löwdin's projections of the states", "program": "our DFT code", "known_error": "In our tests on 61 crystals, our DFT code and VASP agreed within 0.05 eV on a centre and 1 point on a share nine times in ten, but another choice of orbitals often changes a share by 10 to 60% of itself, and typically moves a centre by 0.1 eV, or by 0.3 for an early metal's d and 0.7 for a metal's p."}, "notes": ["Our DFT code projects the states on free atoms' orbitals, made orthogonal by Löwdin's method, and our own script averages over energy, so counts and shares are approximate.", "A shell's centre is the mean energy of the middle 80% of its filled states, over all its element's atoms, and its marks are the means around their 10% and 90% points. Its count includes its share of the bonds, so a formally empty shell has one too.", "Energies are from the Fermi level, and states are counted down to −12 eV, or −17 for Y 4d and Sc 3d. A shell may have gaps between its marks, so its centre is a mean and needn't be a level. Weight in a distant band can pull a mark far out, and the centre too.", "Densities of states are of both spins, and are converged to about 5%, except beside narrow peaks and in dips. Those at the Fermi level are averaged over about 0.1 eV, so beside a steep edge they take in its tail.", "The rest of the states lies in shells that aren't named, such as most elements' outer s, or in no orbital, as between the atoms. Most metals' empty p shells aren't projected on, so their neighbours' counts and shares take in part of that weight.", "The d shells of Y and Sc are wide enough to take in part of the neighbours' states, so their weight in the filled states and at the Fermi level can be too high."], "caution": "The crystal's structure or ground state is in some doubt; see the notes after the results.", "values": {"filled_shells": {"Y 4d": {"electrons_per_atom": 2.2, "centre_eV": -1.42, "lower_mark_eV": -3.7, "upper_mark_eV": -0.2}, "Sc 3d": {"electrons_per_atom": 1.9, "centre_eV": -1.22, "lower_mark_eV": -3.5, "upper_mark_eV": -0.2}, "Cu 3d": {"electrons_per_atom": 9.6, "centre_eV": -3.33, "lower_mark_eV": -3.5, "upper_mark_eV": -3.2}}, "states_at_the_fermi_level_per_eV_per_atom": 0.66, "mean_states_per_eV_per_atom_in_ranges_from_the_fermi_level": {"−1.5 to 0 eV": 0.79, "−0.3 to 0 eV": 0.94, "0 to 0.3 eV": 0.68, "0 to 1.5 eV": 1.05}, "shares_at_the_fermi_level_percent": {"Sc 3d": 38, "Y 4d": 37, "Cu 3d": 3, "the rest": 22}, "states_at_the_fermi_level_per_eV_per_atom_of_its_element": {"Y 4d": 0.73, "Sc 3d": 0.76, "Cu 3d": 0.058}}, "structure": {"cell": {"a": 6.907, "b": 4.733, "c": 8.175}, "sites": [["Y", "4c", 0.0285, 0.25, 0.1732], ["Sc", "4c", 0.1347, 0.25, 0.5812], ["Cu", "4c", 0.2602, 0.25, 0.895]], "relaxed_in": "r²SCAN", "starting_structure": "a guess, made by putting other elements into another crystal's structure, and relaxing or resizing it with learned potentials"}, "ground_state": {"method": "r²SCAN", "program": "our DFT code", "energy_above_hull_meV_per_atom": 0, "magnetic_order": "none"}, "notes_on_the_results": {"notes": ["Within 1.5 eV of the Fermi level the density of states, per eV and atom and averaged over about 0.1 eV, is highest (1.86) at +0.90 eV. It stays above half of that from +0.73 to +1.38 eV. Within 1.5 eV of the Fermi level it is lowest (0.32) at −1.20 eV.", "The remaining notes are on the crystal's structure and ground state.", "Learned potentials relaxed some other structures of this formula and put them higher, and DFT didn't calculate them, so one may still be lower."]}, "run_times": {"this_property": ["Our DFT code, r²SCAN single point with density of states (12 atoms, 200 k-points, 1,120-point k-mesh for the density of states): 35 s on 16 vCPUs (AMD EPYC)."]}}